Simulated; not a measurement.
{"subject": "Diffusion of O as an interstitial along the coincidence interface of NiAl(110) with Ru(0001)", "series": ["Interstitials diffusing along the coincidence interface of NiAl(110) with Ru(0001), in which the moving element changes", "Diffusion of O as an interstitial along interfaces of NiAl (CsCl type), in which the liner or cap changes"], "method": "Plane-wave PAW r²SCAN, at a cutoff of 540 eV, with no spin–orbit coupling, zero-point energy, tunnelling or entropy. The periodic cell has 172 sites and one defect, 8.1 Å from its images. Its size is fixed, as are the atoms at its second interface, 14.3 Å away through the NiAl and 8.7 Å on the other side. The perfect crystal's cell has 128 sites, and meshes that are about as dense. A learned potential proposed the defect's forms and the hops between them, some of several atoms at once, from 4.5 Å into the NiAl, where heights are negative, to 1.0 Å beyond the interface. The guest wasn't tried on the sites of the Ru or inside that, where it may lie lower. An optimiser of ours then relaxed on r²SCAN's forces the forms that might be lowest, and the forms and saddles of the lowest routes, aiming at 0.03 eV/Å, on 4 k-points and with a Gaussian smearing of 0.25 eV. Those runs had no spin. For some lesser hop it found only a path that stays under the route's top, and no saddle. Hops in which atoms pass from site to site in a ring round the cell, or that take an antisite about half its width from the rest of the defect, were left out. Each relaxed hop was traced from end to end, in steps that move no atom by more than about 1 Å, so a short one may have no points but its ends and its top. No frequencies were calculated. Each energy is a single point on 25 k-points, with a search for lower electronic states, extrapolated from a smearing of 0.15 eV. There the program solves a few k-points and interpolates to the rest, and the search's trials take a coarser mesh. The other methods are such single points on r²SCAN's deciding structures, on 25 k-points, scaled to their own volume of NiAl: PBEsol (510 eV, lengths × 0.9993) and RPBE (510 eV, lengths × 1.0186). Lengths, charges and moments are r²SCAN's. A route is a chain of hops that carries O on without end, at least partly along the named direction, and its migration barrier is its highest point over that defect's lowest form. Each migration barrier counts from the lowest state in its own cell, so where the interface binds the mover it can have a higher one than the crystal and still carry more.", "known_errors": "In random cases without a gap, a second search, twice as hard and on another potential, changed the easiest direction's value by 0.03 eV on average (2% of the mean value), and by over 0.1 eV in 4 of 32, and the other direction's by 0.02 eV on average (1% of the mean value), and by over 0.1 eV in 3 of 32. In tests, mostly of metals' grain boundaries, a new search in a cell of about twice the area changed the easiest direction's value by 0.15 eV on average (8% of the mean value), and by over 0.1 eV in 7 of 12, and the other direction's by 0.13 eV on average (6% of the mean value), and by over 0.1 eV in 3 of 11. One ordered boundary or interface at 0 K isn't a real one, which is more disordered and has many routes.", "lab_check": "This sort missed its lab check, of activation energies along wires' interfaces. Differences between liners or caps were off by 0.39 eV, or 128% of their measured size. Real liners and caps are often amorphous, and ours are crystals.", "clean_interface": {"method": "r²SCAN", "surface_cells_of_wire_and_partner": [8, 15], "angle_between_their_shortest_lattice_vectors_deg": 30.0, "wire_strain_percent": 0, "partner_principal_strains_percent": [-0.2, -2.2], "wire_thickness_A": 14.3, "partner_thickness_A": 8.7, "wire_atoms_in_a_full_layer": 16, "wire_atoms_added_at_the_interface": 0, "wires_outer_layers": [{"atoms": 16, "spacing_from_the_partners_first_layer_A": 2.24}], "pairs_across_the_interface": {"Al-Ru": {"shortest_A": 2.43, "within_3.2_A": {"pairs_per_nm2": 25.9, "mean_A": 2.75}}, "Ni-Ru": {"shortest_A": 2.44, "within_3.24_A": {"pairs_per_nm2": 24.8, "mean_A": 2.77}}}, "work_of_separation_J_m2": 3.7, "work_of_parting_one_layer_within_the_wire_J_m2": 3.58, "found_by": "learned potentials' searches over translations and the number of the wire's formula units, with the lowest forms relaxed in r²SCAN. The orientation and termination were chosen, and the interface was kept sharp."}, "in_the_perfect_crystal": [{"defect": "O as an interstitial", "searched": {"PET-MAD": {"starts": 19, "forms": 1, "paths": 5}, "r²SCAN": {"forms": 2, "paths": 1, "further_tops_looked_at": 1}}, "forms": [{"form": "A", "O": {"neighbours_A": {"Al": [1.77, 1.77], "Ni": [1.92, 1.92]}, "next_atom_beyond_those_A": 2.62, "Voronoi_volume_A3": 8.4, "Bader_charge_e": -1.6}, "over_the_lowest_form_eV": {"r²SCAN": 0.0}}, {"form": "B", "O": {"neighbours_A": {"Al": [1.73, 1.73], "Ni": [2.14, 2.14, 2.23, 2.23]}, "next_atom_beyond_those_A": 3.18, "Voronoi_volume_A3": 8.2, "Bader_charge_e": -1.6}, "over_the_lowest_form_eV": {"r²SCAN": 0.06}}], "main_hops": [{"hop": 1, "between_forms": ["B", "B"], "atoms_that_move_A": [["O", 2.03]], "O_at_the_top": {"neighbours_A": {"Al": [1.73, 1.73], "Ni": [2.14, 2.14, 2.23, 2.23]}, "next_atom_beyond_those_A": 3.18, "Voronoi_volume_A3": 8.2, "Bader_charge_e": -1.6}, "top": "Its higher end, as no barrier was found between the two.", "top_over_its_two_ends_eV": {"r²SCAN": [0.0, 0.0]}, "top_over_the_lowest_form_eV": {"r²SCAN": 0.06}}], "lowest_route_in_any_direction": {"hops_in_a_repeat": 2, "repeat_A": 2.86, "highest_hop": 1, "migration_barrier_eV": {"r²SCAN": 0.06, "PBEsol": 0.15, "RPBE": 0.09}}}], "at_the_interface": [{"defect": "O as an interstitial", "searched": {"PET-MAD": {"starts": 224, "forms": 67, "paths": 875}, "r²SCAN": {"forms": 24, "paths": 19, "further_tops_looked_at": 20}}, "forms": [{"form": "A", "O": {"height_A": -1.92, "neighbours_A": {"Al": [1.8, 1.81], "Ni": [1.9, 1.97]}, "next_atom_beyond_those_A": 2.58, "Voronoi_volume_A3": 8.9, "Bader_charge_e": -1.59}, "over_the_lowest_form_eV": {"r²SCAN": 0.0}}, {"form": "B", "O": {"height_A": -1.42, "neighbours_A": {"Al": [1.84, 1.93, 1.93], "Ni": [1.94, 1.97]}, "next_atom_beyond_those_A": 2.75, "Voronoi_volume_A3": 8.4, "Bader_charge_e": -1.66}, "over_the_lowest_form_eV": {"r²SCAN": 0.06}}, {"form": "C", "O": {"height_A": -2.01, "neighbours_A": {"Al": [1.8, 1.82], "Ni": [1.9, 1.93]}, "next_atom_beyond_those_A": 2.47, "Voronoi_volume_A3": 8.6, "Bader_charge_e": -1.61}, "over_the_lowest_form_eV": {"r²SCAN": 0.08}}, {"form": "D", "O": {"height_A": -2.0, "neighbours_A": {"Al": [1.79, 1.82], "Ni": [1.9, 1.93]}, "next_atom_beyond_those_A": 2.52, "Voronoi_volume_A3": 8.6, "Bader_charge_e": -1.6}, "over_the_lowest_form_eV": {"r²SCAN": 0.13}}, {"form": "E", "O": {"height_A": -1.3, "neighbours_A": {"Al": [1.89, 1.9, 1.91], "Ni": [1.95, 1.98]}, "next_atom_beyond_those_A": 2.51, "Voronoi_volume_A3": 8.1, "Bader_charge_e": -1.68}, "over_the_lowest_form_eV": {"r²SCAN": 0.31}}, {"form": "F", "O": {"height_A": -1.29, "neighbours_A": {"Al": [1.89, 1.89, 1.91], "Ni": [1.95, 1.98]}, "next_atom_beyond_those_A": 2.5, "Voronoi_volume_A3": 8.1, "Bader_charge_e": -1.68}, "over_the_lowest_form_eV": {"r²SCAN": 0.32}}, {"form": "G", "O": {"height_A": -4.15, "neighbours_A": {"Al": [1.75, 1.75], "Ni": [1.95, 1.95]}, "next_atom_beyond_those_A": 2.65, "Voronoi_volume_A3": 8.4}, "over_the_lowest_form_eV": {"r²SCAN": 0.57}}, {"form": "H", "O": {"height_A": -4.17, "neighbours_A": {"Al": [1.76, 1.77], "Ni": [1.92, 1.93]}, "next_atom_beyond_those_A": 2.61, "Voronoi_volume_A3": 8.4, "Bader_charge_e": -1.6}, "over_the_lowest_form_eV": {"r²SCAN": 0.62}}, {"form": "I", "O": {"height_A": -4.17, "neighbours_A": {"Al": [1.76, 1.77], "Ni": [1.92, 1.93]}, "next_atom_beyond_those_A": 2.62, "Voronoi_volume_A3": 8.4, "Bader_charge_e": -1.6}, "over_the_lowest_form_eV": {"r²SCAN": 0.62}}, {"form": "J", "O": {"height_A": -4.34, "neighbours_A": {"Al": [1.82, 1.95, 1.97], "Ni": [1.9, 1.91]}, "next_atom_beyond_those_A": 2.53, "Voronoi_volume_A3": 8.0, "Bader_charge_e": -1.69}, "over_the_lowest_form_eV": {"r²SCAN": 0.65}}, {"form": "K", "O": {"height_A": -3.67, "neighbours_A": {"Al": [1.76, 1.76], "Ni": [1.93, 1.94]}, "next_atom_beyond_those_A": 2.63, "Voronoi_volume_A3": 8.6}, "over_the_lowest_form_eV": {"r²SCAN": 0.67}}], "main_hops": [{"hop": 1, "between_forms": ["D", "C"], "atoms_that_move_A": [["O", 2.24]], "O_at_the_top": {"height_A": -1.53, "neighbours_A": {"Al": [1.78, 1.78], "Ni": [1.93, 2.19, 2.19]}, "next_atom_beyond_those_A": 2.98, "Voronoi_volume_A3": 8.9, "Bader_charge_e": -1.54}, "top_over_its_two_ends_eV": {"r²SCAN": [0.22, 0.27]}, "top_over_the_lowest_form_eV": {"r²SCAN": 0.35}}, {"hop": 2, "between_forms": ["C", "E"], "atoms_that_move_A": [["O", 1.56]], "O_at_the_top": {"height_A": -1.65, "neighbours_A": {"Al": [1.76, 1.77], "Ni": [1.9, 2.15]}, "next_atom_beyond_those_A": 2.53, "Voronoi_volume_A3": 9.0}, "top_over_its_two_ends_eV": {"r²SCAN": [0.47, 0.24]}, "top_over_the_lowest_form_eV": {"r²SCAN": 0.56}}, {"hop": 3, "between_forms": ["F", "D"], "atoms_that_move_A": [["O", 1.57]], "O_at_the_top": {"height_A": -1.66, "neighbours_A": {"Al": [1.76, 1.77], "Ni": [1.9, 2.15]}, "next_atom_beyond_those_A": 2.52, "Voronoi_volume_A3": 9.0}, "top_over_its_two_ends_eV": {"r²SCAN": [0.25, 0.44]}, "top_over_the_lowest_form_eV": {"r²SCAN": 0.57}}, {"hop": 4, "between_forms": ["I", "G"], "atoms_that_move_A": [["O", 2.43]], "O_at_the_top": {"height_A": -4.02, "neighbours_A": {"Al": [1.73, 1.73]}, "next_atom_beyond_those_A": 2.0, "Voronoi_volume_A3": 8.4, "Bader_charge_e": -1.6}, "top_over_its_two_ends_eV": {"r²SCAN": [0.05, 0.1]}, "top_over_the_lowest_form_eV": {"r²SCAN": 0.68}}, {"hop": 5, "between_forms": ["H", "J"], "atoms_that_move_A": [["O", 1.97]], "O_at_the_top": {"height_A": -4.05, "neighbours_A": {"Al": [1.73, 1.73]}, "next_atom_beyond_those_A": 1.99, "Voronoi_volume_A3": 8.4, "Bader_charge_e": -1.59}, "top_over_its_two_ends_eV": {"r²SCAN": [0.06, 0.03]}, "top_over_the_lowest_form_eV": {"r²SCAN": 0.69}}, {"hop": 6, "between_forms": ["G", "A"], "atoms_that_move_A": [["O", 2.24]], "O_at_the_top": {"height_A": -3.44, "neighbours_A": {"Al": [1.74, 1.74], "Ni": [1.94, 2.01]}, "next_atom_beyond_those_A": 2.42, "Voronoi_volume_A3": 8.3}, "top_over_its_two_ends_eV": {"r²SCAN": [0.12, 0.7]}, "top_over_the_lowest_form_eV": {"r²SCAN": 0.7}}, {"hop": 7, "between_forms": ["K", "G"], "atoms_that_move_A": [["O", 2.4]], "O_at_the_top": {"height_A": -3.97, "neighbours_A": {"Al": [1.73, 1.73], "Ni": [1.98, 2.18, 2.24]}, "next_atom_beyond_those_A": 2.57, "Voronoi_volume_A3": 8.5, "Bader_charge_e": -1.59}, "top_over_its_two_ends_eV": {"r²SCAN": [0.05, 0.15]}, "top_over_the_lowest_form_eV": {"r²SCAN": 0.72}}], "lowest_route_along_[001]": {"hops_in_a_repeat": 11, "repeat_A": {"[001]": 11.45, "[1-10]": 4.05}, "highest_hop": 7, "migration_barrier_eV": {"r²SCAN": 0.72, "PBEsol": 0.72, "RPBE": 0.59}}, "lowest_route_along_[1-10]": {"hops_in_a_repeat": 6, "repeat_A": {"[001]": 0.0, "[1-10]": 8.1}, "highest_hop": 3, "migration_barrier_eV": {"r²SCAN": 0.57, "PBEsol": 0.58, "RPBE": 0.48}}}], "result": {"in the perfect crystal": {"migration_barrier_eV": {"r²SCAN": 0.06, "PBEsol": 0.15, "RPBE": 0.09}}, "along [001]": {"migration_barrier_eV": {"r²SCAN": 0.72, "PBEsol": 0.72, "RPBE": 0.59}}, "along [1-10]": {"migration_barrier_eV": {"r²SCAN": 0.57, "PBEsol": 0.58, "RPBE": 0.48}}, "segregation_energy_eV_negative_if_bound": {"r²SCAN": -0.72, "PBEsol": -0.68, "RPBE": -0.63}, "easiest_top_over_the_lowest_state_in_the_perfect_crystal_eV": {"r²SCAN": -0.15, "PBEsol": -0.1, "RPBE": -0.15}, "easiest_direction_less_the_perfect_crystal_eV": {"r²SCAN": 0.51, "PBEsol": 0.43, "RPBE": 0.39}, "agreement": "The methods agree on the sign. In r²SCAN, PBEsol and RPBE the migration barrier is higher along the interface. They span 0.12 eV, or 24% of the largest.", "with_the_segregation_energy_counted": {"about": "That difference plus the segregation energy is the change in the activation energy of the flux that this defect carries, while it's dilute and in equilibrium with the perfect crystal. A strongly bound one soon fills its sites, and then gains less. Another defect may carry more.", "easiest_direction_less_the_perfect_crystal_eV": {"r²SCAN": -0.21, "PBEsol": -0.25, "RPBE": -0.24}, "agreement": "The methods agree on the sign. In r²SCAN, PBEsol and RPBE that flux has a lower activation energy along the interface. They span 0.04 eV, or 16% of the largest."}, "log10_rates": {"about": "The common logarithm of (kT/h) exp(−E/kT), per second, with that migration barrier as E. The prefactor is assumed, and entropies and correlation are left out, so it may be off by a few powers of ten. It's for a defect that is already there.", "at_100_C": {"easiest direction": {"r²SCAN": 5.2, "PBEsol": 5.1, "RPBE": 6.4, "spread": 1.3}, "perfect crystal": {"r²SCAN": 12.1, "PBEsol": 10.9, "RPBE": 11.7, "spread": 1.2}}, "at_400_C": {"easiest direction": {"r²SCAN": 8.9, "PBEsol": 8.8, "RPBE": 9.6, "spread": 0.8}, "perfect crystal": {"r²SCAN": 12.7, "PBEsol": 12.0, "RPBE": 12.5, "spread": 0.7}}}}, "structures": {"of": "O as an interstitial, at the interface, relaxed in r²SCAN", "cell_A": [[0.0, 8.0993, 0.0], [-11.4542, -4.0497, 0.0], [-1.27, 0.0, 22.9982]], "interface_at_z_A": 11.5, "symbols": "Ni Al Ni Al Ni Al Ni Al Ni Al Ni Al Ni Al Ni Al Ru Ru Ru Ru Ru Ru Ru Ru Ru Ru Ru Ru Ru Ru Ru Ni Al Ni Al Ni Al Ni Al Ni Al Ni Al Ni Al Ni Al Ni Al Ni Al Ni Al Ni Al Ni Al Ni Al Ni Al Ni Al Ni Al Ni Al Ni Al Ni Al Ni Al Ni Al Ni Al Ni Al Ni Al Ni Al Ni Al Ni Al Ni Al Ni Al Ni Al Ni Al Ni Al Ni Al Ni Al Ni Al Ni Al Ni Al Ni Al Ni Al Ni Al Ni Al Ni Al Ni Al Ni Al Ni Al Ni Al Ni Al Ru Ru Ru Ru Ru Ru Ru Ru Ru Ru Ru Ru Ru Ru Ru Ru Ru Ru Ru Ru Ru Ru Ru Ru Ru Ru Ru Ru Ru Ru Ru Ru Ru Ru Ru Ru Ru Ru Ru Ru Ru Ru Ru Ru Ru O", "lowest_form_A": [[1.39, -4.05, 21.4], [2.85, -2.01, 21.18], [1.53, 0.0, 21.22], [2.85, -6.09, 21.18], [4.17, -4.05, 21.22], [5.68, -2.18, 21.18], [4.36, 0.0, 21.38], [5.68, 2.18, 21.18], [7.34, -4.05, 21.25], [8.58, -1.8, 21.19], [6.9, 0.0, 21.21], [8.58, 1.8, 21.19], [9.78, -4.05, 21.24], [0.02, -6.21, 21.17], [10.26, 0.0, 21.19], [0.02, -1.89, 21.17], [-0.58, 0.0, 19.01], [8.52, -2.78, 18.96], [1.63, -6.74, 18.97], [-0.68, -5.37, 18.95], [8.53, 0.0, 19.09], [3.96, -5.38, 18.97], [1.66, -4.05, 18.96], [-0.68, -2.73, 18.95], [8.52, 2.78, 18.96], [6.16, -4.05, 19.04], [3.96, -2.72, 18.97], [1.63, -1.36, 18.97], [6.27, -1.28, 18.96], [3.89, 0.0, 18.99], [6.27, 1.28, 18.96], [2.68, -2.0, 0.23], [4.13, 0.01, 0.26], [2.68, -6.09, 0.23], [4.12, -4.04, 0.27], [5.56, -2.04, 0.23], [7.0, 0.01, 0.31], [5.56, -6.05, 0.24], [7.0, -4.04, 0.21], [8.42, -2.01, 0.2], [9.85, 0.01, 0.21], [8.42, 2.02, 0.21], [9.84, -4.04, 0.3], [11.27, -2.01, 0.2], [1.24, -4.04, 0.29], [11.27, 2.02, 0.2], [1.23, 0.0, 0.2], [2.68, 0.01, 2.23], [4.12, -6.06, 2.26], [2.68, -4.04, 2.27], [4.12, -2.01, 2.26], [5.56, 0.01, 2.28], [6.99, 2.04, 2.27], [5.57, -4.04, 2.26], [6.99, -2.01, 2.26], [8.43, 0.02, 2.28], [9.84, 2.04, 2.26], [8.4, -4.03, 2.27], [9.84, -2.01, 2.25], [11.26, 0.01, 2.27], [1.24, -2.01, 2.25], [11.27, -4.04, 2.26], [1.25, -6.06, 2.25], [2.68, -6.05, 4.28], [4.13, -4.03, 4.28], [2.68, -2.01, 4.26], [4.11, 0.02, 4.27], [5.55, 2.04, 4.3], [6.98, -4.03, 4.3], [5.55, -2.0, 4.28], [6.99, 0.02, 4.3], [8.41, 2.04, 4.32], [9.84, -4.04, 4.29], [8.41, -2.01, 4.28], [9.84, 0.02, 4.29], [-0.18, -2.0, 4.28], [1.25, 0.02, 4.26], [-0.18, -6.06, 4.27], [1.24, -4.03, 4.27], [2.67, -4.02, 6.28], [4.09, -2.0, 6.28], [2.66, 0.03, 6.28], [4.11, -6.04, 6.31], [5.54, -4.01, 6.33], [6.96, -2.0, 6.31], [5.53, 0.03, 6.29], [6.99, 2.05, 6.34], [8.41, -4.03, 6.36], [9.87, -2.0, 6.29], [8.43, 0.02, 6.33], [9.85, 2.05, 6.34], [-0.16, 0.02, 6.28], [1.24, -6.05, 6.31], [-0.18, -4.02, 6.29], [1.25, -2.0, 6.3], [2.65, -1.98, 8.34], [4.06, 0.04, 8.27], [2.66, -6.06, 8.34], [4.07, -4.02, 8.32], [5.43, -1.97, 8.3], [6.96, 0.05, 8.3], [5.53, 2.08, 8.37], [6.93, -4.05, 8.34], [8.5, -1.83, 8.22], [9.89, 0.04, 8.36], [8.44, 2.05, 8.42], [9.9, -4.04, 8.3], [-0.18, -6.05, 8.39], [1.25, -4.03, 8.26], [-0.15, -2.01, 8.39], [1.25, 0.03, 8.35], [2.8, 0.01, 10.37], [4.1, -6.03, 10.42], [2.59, -4.04, 10.24], [4.09, -2.05, 10.41], [5.48, 0.03, 10.14], [6.9, 2.12, 10.44], [5.32, -4.06, 10.38], [6.78, -1.99, 10.5], [8.18, 0.02, 10.4], [9.94, 1.7, 10.45], [8.87, -4.36, 10.58], [9.89, -1.76, 10.42], [0.15, -4.06, 10.4], [1.31, -1.85, 10.41], [-0.25, 0.04, 10.33], [1.31, -6.22, 10.4], [0.97, 0.0, 12.56], [10.08, -2.77, 12.64], [3.18, 1.32, 12.64], [0.89, -5.32, 12.65], [10.05, 0.0, 12.51], [5.51, -5.39, 12.62], [3.28, -4.05, 12.59], [0.89, -2.77, 12.64], [10.08, 2.77, 12.66], [7.74, -4.04, 12.69], [5.5, -2.71, 12.63], [3.17, -1.31, 12.64], [7.84, -1.34, 12.65], [5.51, 0.0, 12.62], [7.83, 1.35, 12.65], [-0.61, -0.0, 14.77], [8.54, -2.7, 14.74], [1.65, -6.74, 14.74], [-0.64, -5.4, 14.73], [8.53, 0.01, 14.78], [3.95, -5.4, 14.74], [1.69, -4.05, 14.73], [-0.63, -2.71, 14.73], [8.54, 2.71, 14.74], [6.22, -4.04, 14.76], [3.95, -2.7, 14.75], [1.65, -1.36, 14.74], [6.25, -1.34, 14.72], [3.96, 0.0, 14.71], [6.25, 1.34, 14.72], [0.92, 0.0, 16.84], [10.07, -2.71, 16.89], [3.19, 1.34, 16.86], [0.9, -5.39, 16.87], [10.06, -0.0, 16.82], [5.49, -5.41, 16.86], [3.2, -4.05, 16.88], [0.9, -2.71, 16.88], [10.07, 2.7, 16.89], [7.75, -4.05, 16.84], [5.49, -2.69, 16.86], [3.19, -1.35, 16.86], [7.78, -1.35, 16.88], [5.46, -0.0, 16.88], [7.78, 1.35, 16.88], [7.85, -3.11, 9.58]], "top_of_the_easiest_route_A": [[1.39, -4.05, 21.4], [2.85, -2.01, 21.18], [1.53, 0.0, 21.22], [2.85, -6.09, 21.18], [4.17, -4.05, 21.22], [5.68, -2.18, 21.18], [4.36, 0.0, 21.38], [5.68, 2.18, 21.18], [7.34, -4.05, 21.25], [8.58, -1.8, 21.19], [6.9, 0.0, 21.21], [8.58, 1.8, 21.19], [9.78, -4.05, 21.24], [0.02, -6.21, 21.17], [10.26, 0.0, 21.19], [0.02, -1.89, 21.17], [-0.58, 0.0, 19.01], [8.52, -2.78, 18.96], [1.63, -6.74, 18.97], [-0.68, -5.37, 18.95], [8.53, 0.0, 19.09], [3.96, -5.38, 18.97], [1.66, -4.05, 18.96], [-0.68, -2.73, 18.95], [8.52, 2.78, 18.96], [6.16, -4.05, 19.04], [3.96, -2.72, 18.97], [1.63, -1.36, 18.97], [6.27, -1.28, 18.96], [3.89, 0.0, 18.99], [6.27, 1.28, 18.96], [2.65, -2.02, 0.23], [4.11, -0.02, 0.25], [2.65, -6.11, 0.23], [4.1, -4.07, 0.27], [5.53, -2.06, 0.23], [6.98, -0.02, 0.31], [5.54, -6.07, 0.23], [6.98, -4.06, 0.21], [8.4, -2.03, 0.2], [9.82, -0.01, 0.21], [8.39, 2.0, 0.21], [9.81, -4.07, 0.3], [11.24, -2.03, 0.2], [1.21, -4.07, 0.29], [11.25, 2.0, 0.2], [1.2, -0.01, 0.19], [2.62, -0.03, 2.23], [4.07, -6.11, 2.25], [2.62, -4.09, 2.27], [4.06, -2.06, 2.25], [5.5, -0.04, 2.27], [6.94, 1.99, 2.26], [5.51, -4.08, 2.25], [6.94, -2.06, 2.25], [8.38, -0.03, 2.28], [9.79, 1.99, 2.26], [8.36, -4.08, 2.26], [9.79, -2.06, 2.25], [11.21, -0.03, 2.27], [1.19, -2.05, 2.26], [11.23, -4.08, 2.26], [1.19, -6.11, 2.25], [2.6, -6.12, 4.26], [4.04, -4.1, 4.27], [2.6, -2.08, 4.28], [4.02, -0.05, 4.26], [5.46, 1.97, 4.28], [6.9, -4.1, 4.28], [5.46, -2.07, 4.26], [6.9, -0.05, 4.27], [8.34, 1.98, 4.3], [9.77, -4.1, 4.28], [8.34, -2.08, 4.28], [9.77, -0.05, 4.3], [-0.25, -2.08, 4.3], [1.18, -0.05, 4.27], [-0.25, -6.13, 4.28], [1.17, -4.1, 4.28], [2.59, -4.12, 6.29], [4.0, -2.09, 6.3], [2.57, -0.07, 6.29], [4.0, -6.14, 6.3], [5.41, -4.12, 6.3], [6.84, -2.1, 6.26], [5.42, -0.06, 6.27], [6.86, 1.96, 6.3], [8.3, -4.13, 6.28], [9.74, -2.1, 6.3], [8.28, -0.08, 6.3], [9.75, 1.96, 6.31], [-0.26, -0.09, 6.3], [1.17, -6.15, 6.3], [-0.25, -4.13, 6.33], [1.16, -2.09, 6.33], [2.57, -2.07, 8.38], [3.98, -0.06, 8.27], [2.56, -6.15, 8.38], [3.97, -4.12, 8.34], [5.39, -2.11, 8.32], [6.84, -0.08, 8.27], [5.4, 1.96, 8.33], [6.8, -4.15, 8.28], [8.18, -2.17, 8.25], [9.7, -0.03, 8.2], [8.28, 1.93, 8.35], [9.73, -4.12, 8.28], [-0.23, -6.22, 8.28], [1.16, -4.11, 8.31], [-0.28, -2.07, 8.41], [1.14, -0.06, 8.37], [2.8, -0.02, 10.39], [4.03, -6.02, 10.42], [2.48, -4.1, 10.3], [4.02, -2.16, 10.42], [5.38, -0.07, 10.16], [6.76, 1.98, 10.42], [5.43, -4.1, 10.35], [6.77, -2.12, 10.4], [7.99, -0.03, 10.38], [9.63, 1.87, 10.41], [8.23, -4.19, 10.14], [9.41, -2.17, 10.48], [0.09, -3.87, 10.55], [1.19, -1.78, 10.45], [-0.57, -0.01, 10.4], [1.15, -6.31, 10.42], [1.0, 0.01, 12.51], [10.2, -2.72, 12.69], [3.22, 1.32, 12.64], [0.96, -5.31, 12.66], [10.12, 0.03, 12.65], [5.54, -5.38, 12.63], [3.33, -4.04, 12.61], [0.96, -2.76, 12.69], [10.16, 2.75, 12.65], [7.81, -4.01, 12.59], [5.54, -2.7, 12.63], [3.23, -1.3, 12.64], [7.86, -1.34, 12.63], [5.58, 0.02, 12.62], [7.88, 1.36, 12.63], [-0.58, 0.0, 14.8], [8.58, -2.7, 14.72], [1.69, -6.74, 14.75], [-0.59, -5.39, 14.75], [8.56, 0.01, 14.76], [3.98, -5.4, 14.74], [1.73, -4.04, 14.76], [-0.6, -2.68, 14.74], [8.57, 2.73, 14.71], [6.27, -4.04, 14.73], [3.99, -2.69, 14.75], [1.7, -1.33, 14.75], [6.28, -1.33, 14.73], [4.0, 0.01, 14.72], [6.29, 1.35, 14.74], [0.94, 0.01, 16.85], [10.08, -2.7, 16.89], [3.21, 1.35, 16.87], [0.92, -5.38, 16.89], [10.07, 0.01, 16.82], [5.51, -5.4, 16.86], [3.22, -4.05, 16.88], [0.92, -2.7, 16.89], [10.08, 2.71, 16.89], [7.77, -4.04, 16.84], [5.51, -2.69, 16.86], [3.21, -1.34, 16.87], [7.8, -1.35, 16.88], [5.48, 0.0, 16.88], [7.8, 1.36, 16.88], [9.98, -0.63, 9.84]]}, "run_times": ["search for forms and paths on the learned potential PET-MAD (173 atoms): 9,793 s on 16 vCPUs (AMD EPYC).", "r²SCAN relaxations of forms, paths and saddles in the DFT code, 53 runs (173 atoms): 101 to 8,335 s each on 16 vCPUs (AMD EPYC, AMD EPYC 9755, Intel Xeon, Intel Xeon 6975P-C, Intel Xeon Platinum 8488C).", "search for forms and paths on the learned potential PET-MAD, 13 runs (129 to 173 atoms): 3 to 4,035 s each on 8 vCPUs (AMD EPYC, Intel Xeon).", "r²SCAN single point, with a search for lower electronic states, in the DFT code, 19 runs (172 to 173 atoms): 72 to 110 s each on one H100.", "PBEsol stresses of the perfect crystal, for its lattice, in the DFT code (2 atoms): 5 s on 16 vCPUs (AMD EPYC).", "PBEsol single point, with a search for lower electronic states, in the DFT code, 6 runs (172 to 173 atoms): 31 to 34 s each on one H100.", "RPBE stresses of the perfect crystal, for its lattice, in the DFT code (2 atoms): 7 s on 16 vCPUs (AMD EPYC).", "RPBE single point, with a search for lower electronic states, in the DFT code, 6 runs (172 to 173 atoms): 32 to 36 s each on one H100.", "r²SCAN relaxations of forms, paths and saddles in the DFT code, 3 runs (129 atoms): 312 to 337 s each on 8 vCPUs (AMD EPYC, Intel Xeon).", "r²SCAN single point, with a search for lower electronic states, in the DFT code, 2 runs (129 atoms): 263 to 410 s each on 16 vCPUs (AMD EPYC).", "PBEsol single point, with a search for lower electronic states, in the DFT code, 2 runs (129 atoms): 84 to 278 s each on 16 vCPUs (AMD EPYC, Intel Xeon).", "RPBE single point, with a search for lower electronic states, in the DFT code, 2 runs (129 atoms): 108 to 128 s each on 16 vCPUs (AMD EPYC, AMD EPYC 9R45).", "r²SCAN single point, with a search for lower electronic states, in the DFT code (128 atoms): 32 s on one H200.", "PBEsol single point, with a search for lower electronic states, in the DFT code (128 atoms): 19 s on one H200.", "RPBE single point, with a search for lower electronic states, in the DFT code (128 atoms): 20 s on one H200."]}